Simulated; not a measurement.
{"reaction": "Pt(CH3)2(cod) + Cl → Pt(CH2)(CH3)(cod) + HCl", "what": "Abstraction in the gas: Cl takes H from C.", "abbreviations": {"cod": "1,5-cyclooctadiene, C8H12"}, "about": "One reaction of two uncharged molecules in the gas. The first is a precursor for atomic layer or chemical vapour deposition, a fragment of one or the product of its earlier exchanges, and the other a co-reactant, etchant, by-product or radical that it may meet. Such reactions run where doses overlap, and are only analogues of those on a surface. The reaction was listed by rule, so the same pair may react faster in another way, and its molecules may never have been made. Each is taken as a monomer, though some, such as BH3 and many of Al's, dimerise. Formulas show which atoms are joined, and no multiple bonds.", "method": {"program": "PySCF 2.15.1, in Gaussian basis sets with density fitting. Elements beyond Kr have scalar-relativistic core potentials, and lighter ones no relativity.", "search": "The learned potential OrbMol-v2 searched each molecule's shapes, conformers and spins. It sought the path from random guesses with the bonds half made, and by drawing the free molecules together, and followed each saddle down on both sides. Isomers of one complex are taken to interconvert freely.", "structures": "The lowest few forms of each molecule and the lowest path's saddles were relaxed in ωB97X-D3(BJ), in def2-TZVP with def2-SVP on C and H. So were that path's intermediates, and the reactants' complex and the deepest one where the potential binds them by over 34 kJ/mol, in one whole spin. That functional also gave the harmonic vibrations (by finite differences), the dipoles, the Mayer bond orders and the Hirshfeld charges, whose free atoms are spherical, spin-restricted Hartree–Fock ones.", "energies": "Single points on those structures in def2-TZVPD, with no counterpoise correction. ωB97M-V is the main method, and each molecule has the spin that is lowest in it. Open shells are unrestricted, and so is a singlet saddle, pair's complex or molecule with a partly filled d shell, where ωB97X-D3(BJ) finds that lower. Those states were tested for stability only in that functional, from which the others start. The d⁰ molecules of Cr, Ru and Os were tested too, unless a doubt says otherwise, but are taken as open shells only where all four functionals prefer that by 8 kJ/mol or more, since exact exchange favours it. Other singlet molecules are restricted and untested. r²SCAN has no exact exchange, and usually puts barriers too low. Spin–orbit coupling is left out, but for the levels of free O, OH and halogen atoms, which are from separate first-order PBE0 runs in our DFT code.", "thermal_terms": "Ideal gases at 1 bar, of rigid rotors with unscaled harmonic vibrations, each in one conformer. The entropy of modes under about 100 cm⁻¹ is damped by Grimme's formula. All the methods share these terms.", "rates": "Transition-state theory from the free reactants over each saddle, with Eckart's tunnelling. That is in series with their meeting, as hard spheres 5 Å across, and with the products' parting, by detailed balance with such a meeting (or for a single product, with its falling apart at kT/h). They're forward rates, in the limit of high pressure, with any complex in a steady state. An error of 10 kJ/mol changes one eightfold at 300 °C. The shared entropies' error can be tenfold too, and isn't in the spread."}, "known_errors": ["Against measurements on small molecules, ωB97M-V missed three of our five marks. Its reaction enthalpies are off by 7 kJ/mol on average (8%) in 27 cases with no transition metal, which passed, and by 20 (24%) in 14 with one, which missed. Its 16 rates of abstraction are off threefold on average, which passed. Its 12 other rates are off twentyfold, and their changes between like cases by 106%, which missed. The worst are its only two of transition metals: Ti(NMe2)4 with NH3 is ten million times too slow, for no known reason, and Fe(CO)4 with H2, which changes spin, 20,000 times too fast. Its 20 activation energies are off by 7 kJ/mol (42%), which missed. In that order CCSD(T), which lacks that Ti case, is off by 6%, 16%, elevenfold, eightfold and 21%. Four more cases have no calculated rate. Nearly all the rates are of silanes and germanes, and none is of Mo, W, Ru, Rh or Ir, nor of an exchange between centres, a silylation, an addition to an oxo or a transfer of O.", "In 47 random cases with a rate, most of them small, a separate search from other random starts gave one over ten times higher in 1 (2%), by 300,000 times, and over ten times lower in 2.", "DFT refines only the potential's lowest saddle for a stage, unless that fails. "], "molecules": {"Pt(CH3)2(cod)": {"spin": "singlet", "reacting_bonds": ["C–H 1.10 Å, order 0.96"], "charges_e": ["Pt +0.36", "C -0.27"], "dipole_D": 3.82, "symmetry_number": 2}, "Cl": {"spin": "doublet", "dipole_D": 0.0, "symmetry_number": 1}, "Pt(CH2)(CH3)(cod)": {"spin": "doublet", "charges_e": ["Pt +0.35"], "dipole_D": 3.78, "symmetry_number": 1}, "HCl": {"spin": "singlet", "reacting_bonds": ["Cl–H 1.28 Å, order 0.99"], "charges_e": ["Cl -0.13"], "dipole_D": 1.26, "symmetry_number": 1}}, "reaction_enthalpy_at_298_K_kJ_mol": {"ωB97M-V": -26.3, "PW6B95-D3(BJ)": -28.0, "PBE0-D3(BJ)": -32.5, "r²SCAN-D4": -44.3, "range": "18.0 kJ/mol, 55% of their mean size", "signs": "agree"}, "of_which_zero_point_kJ_mol": -16.5, "reaction_entropy_at_298_K_J_mol_K": 29.2, "ωB97M-V_reaction_free_energy_at_1_bar_kJ_mol": {"100 °C": -37.3, "200 °C": -40.5, "300 °C": -43.8, "400 °C": -47.1}, "paths": [{"whole_spin": "doublet", "tries": 88, "path": "The lowest found. A lower one may exist.", "stages": [{"no_barrier": "On the potential the free reactants can fall together into the products' complex with no barrier. ωB97X-D3(BJ) single points at 18 places on that approach, from +8 to -32 kJ/mol over those molecules in their lowest spins, show none over 4 kJ/mol, though one between two of them wouldn't show, and that functional and basis tend to bind more than ωB97M-V does."}], "lowest_complexes_found": [{"what": "the reactants' complex", "enthalpy_over_the_free_reactants_at_298_K_kJ_mol": {"ωB97M-V": -141.0, "PW6B95-D3(BJ)": -140.1, "PBE0-D3(BJ)": -140.3, "r²SCAN-D4": -152.9, "range": "12.8 kJ/mol, 9% of their mean size", "signs": "agree"}, "entropy_at_298_K_J_mol_K": -118.3, "parting": ["C–H 1.10 Å, order 0.94"], "forming": ["Cl–H 2.91 Å, order 0.00"], "other_bonds_between_the_two": ["Pt–Cl 2.46 Å, order 0.77"], "charge_on_the_first_reactants_atoms_e": 0.32, "spin_on_them": 0.72}]}], "rates": {"no_saddle": "The methods enter only by the reaction's free energy, so their agreement says nothing of the rate's error.", "°C": [100, 200, 300, 400], "log10_rate_constant_cm3_per_molecule_and_s": {"hard spheres": [-9.4, -9.4, -9.3, -9.3]}, "ωB97M-V_log10_chance_per_collision": [0.0, 0.0, 0.0, 0.0], "ωB97M-V_limited_at_300_°C_by": "the reactants' meeting, so this is only a ceiling, and the need to line up can make the real rate far lower"}, "run_times": ["search over shapes, conformers and spins, with the learned potential OrbMol-v2, 2 runs (28 to 29 atoms): 115 to 180 s each on 16 vCPUs (AMD EPYC).", "ωB97X-D3(BJ) relaxations and vibrations, and single points in four functionals, in PySCF, 2 runs (28 to 29 atoms): 2,460 to 5,111 s each on 8 vCPUs (AMD EPYC).", "ωB97X-D3(BJ) relaxations and vibrations, and single points in four functionals, in PySCF, 2 runs (1 to 2 atoms): 4 to 8 s each on 4 vCPUs (AMD EPYC).", "search over shapes, conformers and spins, with the learned potential OrbMol-v2 (2 atoms): 10 s on 4 vCPUs (AMD EPYC).", "search for a reaction's path, with the learned potential OrbMol-v2 (30 atoms): 1,020 s on 16 vCPUs (Intel Xeon).", "ωB97X-D3(BJ) single points along a path, in PySCF (30 atoms): 5,295 s on 16 vCPUs (AMD EPYC).", "ωB97X-D3(BJ) relaxation of a complex, its vibrations, and single points in four functionals, in PySCF (30 atoms): 5,282 s on 16 vCPUs (AMD EPYC)."]}